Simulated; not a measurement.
{"material": "F-43m GaAs(110) on Fm-3m LaP(100)", "family": "junctions of semiconductors and insulators", "design": {"substrate": "LaP", "film": "GaAs", "fit": 1}, "method": "One abrupt interface between two stoichiometric slabs in vacuum, at 0 K, with the film strained to the substrate. Indices are on the axes of each space group's standard setting. Each crystal was relaxed beforehand in r²SCAN+rVV10 in VASP. The learned potential PET-MAD ranked its faces and endings, and with D3 chose the arrangement, and but for magnetic metals and some other magnets set the film's thinning and inner displacements and each slab's far face, which DFT holds as they are. r²SCAN+rVV10 in our DFT code (PAW, 480 eV, dipole correction) relaxed up to 6 Å on each side of the interface, and the same atoms of each slab alone, for up to three pairs of endings. The values are those of the pair with the highest work of separation less the cost of its two cuts, which is the potential's less what the bare slabs gain in DFT. Band edges are those of the unstrained bulk crystals in HSE06, plus any spin–orbit shift from r²SCAN in VASP, lined up by the atoms' potentials in each slab's middle, and followed to the interface along any field there.", "check_against_measurements": {"summary": "The valence offsets were compared with published measurements on 103 pairs, whatever face was measured, and the conduction offsets on 40, many of them derived from measured gaps. They were 0.91 and 0.93 eV off (root mean square). Half of the valence offsets were within 0.38 eV, but 19 missed by over 1 eV, and the worst by 3.9 eV. Sorted afterwards, those with a face that is said to be made neutral by a partly filled plane, or with a warning of a field, did no better than predicting no change, and those with a gap of over 6 eV were about 1.2 eV off. The work and the dipole are unchecked. About a fifth of the library was added after this comparison: most of its magnets, ordered alloys and semimetals, every crystal of over 24 atoms, and those with Pr, Nd or a noble gas.", "properties": {"valence offset": {"bar": "missed, with a mean error in a change of 0.92 eV, against a bar of 0.35 and 1.76 for predicting no change", "least_change_taken_as_resolved": "0.95 eV"}, "conduction offset": {"bar": "missed, with a mean error in a change of 0.70 eV, against a bar of 0.35 and 1.42 for predicting no change", "least_change_taken_as_resolved": "0.95 eV"}}}, "known_limit": "Our DFT code often warns that a k-mesh, which is shifted off Γ, lacks the crystal's symmetry. For 107 bulk crystals with that warning, the HSE06 gaps were within 0.1 eV of VASP's. Its effect on the slabs is untested.", "warnings": ["Nothing tests how far the two crystals would react in time, or whether this interface could be grown. Other faces, endings or oxygen contents can give very different values."], "caution": "Some of these results are doubtful; see the notes after them.", "substrate": {"formula": "LaP", "space_group": "Fm-3m", "lattice_lengths_A": [6.05, 6.05, 6.05], "face": "(100)", "cells_in_the_ending": 1, "outer_planes_before_relaxing": "LaP, LaP at 3.0 Å", "on_the_relaxed_bare_face": "each element's outermost atom lies at a depth of 0.0 Å for P and 0.0 Å for La", "hse06_gap_eV": 0.07, "r2scan_rvv10_gap_without_spin_orbit_coupling_eV": 0.05, "spin_orbit_coupling_included": true, "bare_ionisation_energy_eV": 3.98, "bare_electron_affinity_eV": 3.91}, "film": {"formula": "GaAs", "space_group": "F-43m", "lattice_lengths_A": [5.65, 5.65, 5.65], "face": "(110)", "cells_in_the_ending": 1, "outer_planes_before_relaxing": "GaAs, GaAs at 2.0 Å", "on_the_relaxed_bare_face": "each element's outermost atom lies at a depth of 0.0 Å for As and 0.7 Å for Ga", "note": "The lattice lengths are the unstrained crystal's, and the bare levels the strained film's.", "hse06_gap_eV": 1.31, "r2scan_rvv10_gap_without_spin_orbit_coupling_eV": 1.02, "spin_orbit_coupling_included": true, "bare_ionisation_energy_eV": 5.12, "bare_electron_affinity_eV": 3.82}, "fit": "5 cells of GaAs(110) on 6 of LaP(100), with [1-11] along [01-3], in 109.8 Å² and 216 atoms; the film is strained by +1.6% and −4.2% in the plane and +0.2% along its normal", "values": {"valence_offset_eV": -0.36, "conduction_offset_eV": 0.88, "work_of_separation_J_per_m2": 0.63, "shortest_distance_across_A": 2.38, "interface_dipole_eV": 0.79, "alignment": "straddling (type I), with the lower conduction edge in LaP and the higher valence edge in LaP"}, "standard_errors": {}, "definitions": {"valence_offset_eV": "The film's valence edge less the substrate's.", "conduction_offset_eV": "The film's conduction edge less the substrate's.", "work_of_separation_J_per_m2": "The energy to part the interface into two relaxed slabs, with the film still strained.", "shortest_distance_across_A": "The shortest distance between an atom of the substrate and one of the film.", "interface_dipole_eV": "How far joining raises the film's levels against the substrate's, from where a common vacuum level puts them."}, "search": ["the learned potential PET-MAD, with D3's dispersion, relaxed 32 placings, and has a work of separation of 0.65 J/m² for this one", "LaP ends, before relaxing and in one cell of its face, in LaP, LaP at 3.0 Å", "GaAs ends, before relaxing and in one cell of its face, in GaAs, GaAs at 2.0 Å"], "other_endings": [], "bonding": "shortest distance across 2.38 Å (As–P, the film's atom first); contacts within 1.17 times their covalent radii and 0.7 Å of both atoms' shortest: As–P 0.9 per nm² at 2.38 Å, Ga–P 3.6 per nm² at 2.43–2.53 Å, As–La 6.4 per nm² at 2.87–3.73 Å, Ga–La 1.8 per nm² at 3.18–3.25 Å", "structure": {"cell_A": [[4.278, 8.556, 0.0], [-8.556, 8.556, 0.0], [0.0, 0.0, 60.48]], "symbols": "La P La P La P La P La P La P La P La P La P La P La P La P La P La P La P La P La P La P La P La P La P La P La P La P La P La P La P La P La P La P La P La P La P La P La P La P La P La P La P La P La P La P La P La P La P La P La P La P Ga As Ga As Ga As Ga As Ga As Ga As Ga As Ga As Ga As Ga As Ga As Ga As Ga As Ga As Ga As Ga As Ga As Ga As Ga As Ga As Ga As Ga As Ga As Ga As Ga As Ga As Ga As Ga As Ga As Ga As Ga As Ga As Ga As Ga As Ga As Ga As Ga As Ga As Ga As Ga As Ga As Ga As Ga As Ga As Ga As Ga As Ga As Ga As Ga As Ga As Ga As Ga As Ga As Ga As Ga As Ga As Ga As Ga As Ga As Ga As", "substrate_atoms": 96, "positions_from_the_learned_potential_A": [[-2.14, 6.43, 7.38], [-4.28, 4.29, 7.33], [-4.28, 4.29, 10.32], [-2.14, 6.42, 10.29], [-2.14, 6.42, 13.3], [-4.28, 4.28, 13.3], [-4.28, 4.28, 16.33], [-2.14, 6.42, 16.33], [-2.14, 6.42, 19.35], [-4.28, 4.28, 19.35], [-4.28, 4.28, 22.38], [-2.14, 6.42, 22.38], [-2.15, 6.43, 25.33], [-4.24, 4.26, 25.37], [0.04, 12.71, 28.34], [-2.13, 6.66, 28.24], [-2.14, 10.71, 7.38], [-4.28, 8.56, 7.33], [-4.28, 8.56, 10.32], [-2.14, 10.7, 10.29], [-2.14, 10.69, 13.3], [-4.28, 8.56, 13.3], [-4.28, 8.56, 16.33], [-2.14, 10.69, 16.33], [-2.14, 10.69, 19.35], [-4.28, 8.56, 19.35], [-4.28, 8.56, 22.38], [-2.14, 10.69, 22.38], [-2.15, 10.7, 25.28], [-4.34, 8.56, 25.37], [-4.25, 8.61, 28.32], [-2.15, 10.6, 28.09], [-6.41, 6.43, 7.38], [-4.28, 12.84, 7.33], [-4.28, 12.84, 10.32], [-2.14, 14.98, 10.29], [-6.42, 6.42, 13.3], [-4.28, 12.83, 13.3], [-4.28, 12.83, 16.33], [-6.42, 6.42, 16.33], [-6.42, 6.42, 19.35], [-4.28, 12.83, 19.35], [-4.28, 12.83, 22.38], [-6.42, 6.42, 22.38], [-6.37, 6.39, 25.36], [-4.3, 12.85, 25.49], [-4.15, 12.66, 28.43], [-6.21, 6.34, 28.67], [-6.41, 10.71, 7.38], [-0.0, 0.01, 7.33], [0.0, 0.01, 10.32], [-6.42, 10.7, 10.29], [-6.42, 10.69, 13.3], [0.0, 0.0, 13.3], [0.0, 0.0, 16.33], [-6.42, 10.69, 16.33], [-6.42, 10.69, 19.35], [0.0, 0.0, 19.35], [0.0, 0.0, 22.38], [-6.42, 10.69, 22.38], [-6.45, 10.71, 25.36], [-4.28, 17.06, 25.33], [-4.21, 17.03, 28.24], [-6.66, 10.83, 28.34], [2.14, 6.43, 7.38], [-0.0, 4.29, 7.33], [0.0, 4.29, 10.32], [2.13, 6.42, 10.29], [2.14, 6.42, 13.3], [0.0, 4.28, 13.3], [0.0, 4.28, 16.33], [2.14, 6.42, 16.33], [2.14, 6.42, 19.35], [0.0, 4.28, 19.35], [0.0, 4.28, 22.38], [2.14, 6.42, 22.38], [2.12, 6.39, 25.35], [-0.05, 4.29, 25.49], [-0.16, 4.34, 28.51], [2.12, 6.29, 28.57], [-2.14, 2.15, 7.38], [-0.0, 8.56, 7.33], [0.0, 8.56, 10.32], [2.13, 10.7, 10.29], [-2.14, 2.14, 13.3], [0.0, 8.56, 13.3], [0.0, 8.56, 16.33], [-2.14, 2.14, 16.33], [-2.14, 2.14, 19.35], [0.0, 8.56, 19.35], [0.0, 8.56, 22.38], [-2.14, 2.14, 22.38], [2.16, 10.67, 25.32], [0.04, 8.55, 25.32], [-0.03, 8.61, 28.19], [2.17, 10.48, 28.63], [1.83, 5.27, 52.46], [-4.46, 13.57, 53.15], [-3.92, 12.49, 50.99], [1.02, 6.89, 50.88], [1.66, 5.62, 48.88], [-4.52, 13.7, 48.92], [-3.91, 12.47, 46.9], [1.03, 6.88, 46.9], [1.65, 5.63, 44.9], [-4.53, 13.73, 44.9], [-3.91, 12.47, 42.9], [1.03, 6.88, 42.9], [1.65, 5.63, 40.9], [-4.53, 13.73, 40.9], [-3.91, 12.47, 38.89], [1.03, 6.88, 38.89], [1.65, 5.63, 36.89], [-4.53, 13.73, 36.89], [-3.91, 12.45, 34.96], [1.02, 6.86, 34.85], [1.58, 5.66, 32.77], [-4.6, 13.84, 33.06], [-3.72, 12.23, 31.61], [1.08, 6.99, 30.64], [-0.73, 10.4, 52.46], [1.53, 10.15, 53.15], [2.07, 9.07, 50.99], [-1.54, 12.03, 50.88], [-0.91, 10.75, 48.88], [1.47, 10.28, 48.92], [2.08, 9.05, 46.9], [-1.54, 12.02, 46.9], [-0.91, 10.76, 44.9], [1.46, 10.3, 44.9], [2.08, 9.05, 42.9], [-1.54, 12.02, 42.9], [-0.91, 10.76, 40.9], [1.46, 10.3, 40.9], [2.08, 9.05, 38.89], [-1.54, 12.02, 38.89], [-0.91, 10.76, 36.89], [1.46, 10.3, 36.89], [2.06, 9.04, 34.89], [-1.54, 11.98, 34.88], [-0.91, 10.72, 32.87], [1.45, 10.28, 32.88], [2.22, 9.31, 30.78], [-1.5, 12.06, 30.92], [-3.3, 15.53, 52.46], [-5.31, 6.72, 53.15], [-4.77, 5.65, 50.99], [-8.39, 8.6, 50.88], [-3.47, 15.88, 48.88], [-5.38, 6.86, 48.92], [-4.76, 5.63, 46.9], [-8.38, 8.59, 46.9], [-3.48, 15.9, 44.9], [-5.39, 6.88, 44.9], [-4.76, 5.63, 42.9], [-8.38, 8.59, 42.9], [-3.48, 15.9, 40.9], [-5.39, 6.88, 40.9], [-4.76, 5.63, 38.89], [-8.38, 8.59, 38.89], [-3.48, 15.9, 36.89], [-5.39, 6.88, 36.89], [-4.75, 5.59, 34.9], [-8.4, 8.69, 35.0], [-3.46, 15.97, 33.11], [-5.39, 6.96, 32.97], [-5.02, 5.8, 30.9], [-8.35, 8.46, 31.08], [-1.59, 3.55, 52.46], [0.68, 3.3, 53.15], [-7.34, 10.78, 50.99], [-2.4, 5.18, 50.88], [-1.76, 3.91, 48.88], [0.61, 3.44, 48.92], [-7.33, 10.76, 46.9], [-2.39, 5.17, 46.9], [-1.77, 3.92, 44.9], [0.6, 3.46, 44.9], [-7.33, 10.76, 42.9], [-2.39, 5.17, 42.9], [-1.77, 3.92, 40.9], [0.6, 3.46, 40.9], [-7.33, 10.76, 38.89], [-2.39, 5.17, 38.89], [-1.77, 3.92, 36.89], [0.6, 3.46, 36.89], [-7.34, 10.86, 34.8], [-2.38, 5.17, 34.91], [-1.83, 3.9, 32.92], [0.57, 3.47, 32.64], [-7.12, 10.52, 30.74], [-2.57, 4.92, 30.88], [-4.15, 8.69, 52.46], [-1.89, 8.44, 53.15], [-1.35, 7.36, 50.99], [-4.97, 10.32, 50.88], [-4.33, 9.04, 48.88], [-1.96, 8.57, 48.92], [-1.34, 7.34, 46.9], [-4.96, 10.3, 46.9], [-4.33, 9.05, 44.9], [-1.97, 8.59, 44.9], [-1.34, 7.34, 42.9], [-4.96, 10.3, 42.9], [-4.33, 9.05, 40.9], [-1.97, 8.59, 40.9], [-1.34, 7.34, 38.89], [-4.96, 10.3, 38.89], [-4.33, 9.05, 36.89], [-1.97, 8.59, 36.89], [-1.34, 7.36, 34.85], [-4.97, 10.31, 34.92], [-4.21, 9.05, 32.99], [-1.88, 8.49, 32.72], [-1.5, 7.01, 30.64], [-4.76, 10.22, 30.96]], "relaxed_positions_A": [[-2.14, 6.43, 7.38], [-4.28, 4.29, 7.33], [-4.28, 4.29, 10.32], [-2.14, 6.42, 10.29], [-2.14, 6.42, 13.3], [-4.28, 4.28, 13.3], [-4.28, 4.28, 16.33], [-2.14, 6.42, 16.33], [-2.14, 6.42, 19.35], [-4.28, 4.28, 19.35], [-4.28, 4.28, 22.38], [-2.14, 6.42, 22.38], [-2.15, 6.42, 25.34], [-4.23, 4.26, 25.4], [0.07, 12.7, 28.33], [-2.12, 6.63, 28.26], [-2.14, 10.71, 7.38], [-4.28, 8.56, 7.33], [-4.28, 8.56, 10.32], [-2.14, 10.7, 10.29], [-2.14, 10.69, 13.3], [-4.28, 8.56, 13.3], [-4.28, 8.56, 16.33], [-2.14, 10.69, 16.33], [-2.14, 10.69, 19.35], [-4.28, 8.56, 19.35], [-4.28, 8.56, 22.38], [-2.14, 10.69, 22.38], [-2.15, 10.71, 25.3], [-4.34, 8.56, 25.4], [-4.23, 8.63, 28.34], [-2.13, 10.6, 28.13], [-6.41, 6.43, 7.38], [-4.28, 12.84, 7.33], [-4.28, 12.84, 10.32], [-2.14, 14.98, 10.29], [-6.42, 6.42, 13.3], [-4.28, 12.83, 13.3], [-4.28, 12.83, 16.33], [-6.42, 6.42, 16.33], [-6.42, 6.42, 19.35], [-4.28, 12.83, 19.35], [-4.28, 12.83, 22.38], [-6.42, 6.42, 22.38], [-6.37, 6.39, 25.38], [-4.29, 12.86, 25.52], [-4.17, 12.67, 28.44], [-6.21, 6.33, 28.69], [-6.41, 10.71, 7.38], [-0.0, 0.01, 7.33], [0.0, 0.01, 10.32], [-6.42, 10.7, 10.29], [-6.42, 10.69, 13.3], [0.0, 0.0, 13.3], [0.0, 0.0, 16.33], [-6.42, 10.69, 16.33], [-6.42, 10.69, 19.35], [0.0, 0.0, 19.35], [0.0, 0.0, 22.38], [-6.42, 10.69, 22.38], [-6.45, 10.71, 25.38], [-4.26, 17.06, 25.36], [-4.19, 17.0, 28.25], [-6.64, 10.81, 28.39], [2.14, 6.43, 7.38], [-0.0, 4.29, 7.33], [0.0, 4.29, 10.32], [2.13, 6.42, 10.29], [2.14, 6.42, 13.3], [0.0, 4.28, 13.3], [0.0, 4.28, 16.33], [2.14, 6.42, 16.33], [2.14, 6.42, 19.35], [0.0, 4.28, 19.35], [0.0, 4.28, 22.38], [2.14, 6.42, 22.38], [2.12, 6.4, 25.37], [-0.04, 4.29, 25.53], [-0.15, 4.33, 28.54], [2.12, 6.29, 28.62], [-2.14, 2.15, 7.38], [-0.0, 8.56, 7.33], [0.0, 8.56, 10.32], [2.13, 10.7, 10.29], [-2.14, 2.14, 13.3], [0.0, 8.56, 13.3], [0.0, 8.56, 16.33], [-2.14, 2.14, 16.33], [-2.14, 2.14, 19.35], [0.0, 8.56, 19.35], [0.0, 8.56, 22.38], [-2.14, 2.14, 22.38], [2.16, 10.67, 25.35], [0.04, 8.55, 25.34], [-0.04, 8.6, 28.19], [2.19, 10.48, 28.63], [1.84, 5.29, 52.48], [-4.45, 13.59, 53.17], [-3.91, 12.51, 51.02], [1.03, 6.91, 50.9], [1.67, 5.64, 48.9], [-4.52, 13.72, 48.94], [-3.9, 12.49, 46.92], [1.03, 6.9, 46.92], [1.66, 5.65, 44.92], [-4.53, 13.75, 44.92], [-3.9, 12.49, 42.92], [1.03, 6.9, 42.92], [1.66, 5.65, 40.92], [-4.53, 13.75, 40.92], [-3.9, 12.49, 38.92], [1.03, 6.9, 38.91], [1.66, 5.65, 36.91], [-4.53, 13.75, 36.91], [-3.9, 12.47, 34.98], [1.03, 6.87, 34.87], [1.59, 5.67, 32.79], [-4.59, 13.85, 33.06], [-3.7, 12.22, 31.62], [1.13, 7.03, 30.66], [-0.73, 10.42, 52.48], [1.54, 10.17, 53.17], [2.08, 9.09, 51.02], [-1.54, 12.05, 50.9], [-0.9, 10.77, 48.9], [1.47, 10.3, 48.94], [2.09, 9.07, 46.92], [-1.53, 12.04, 46.92], [-0.91, 10.78, 44.92], [1.46, 10.33, 44.92], [2.09, 9.07, 42.92], [-1.53, 12.04, 42.92], [-0.91, 10.78, 40.92], [1.46, 10.33, 40.92], [2.09, 9.07, 38.92], [-1.53, 12.04, 38.91], [-0.91, 10.78, 36.91], [1.46, 10.33, 36.91], [2.06, 9.05, 34.91], [-1.54, 12.0, 34.91], [-0.91, 10.74, 32.9], [1.45, 10.3, 32.91], [2.22, 9.37, 30.79], [-1.47, 12.05, 30.93], [-3.29, 15.55, 52.48], [-5.31, 6.74, 53.17], [-4.77, 5.67, 51.02], [-8.38, 8.62, 50.9], [-3.47, 15.9, 48.9], [-5.37, 6.88, 48.94], [-4.76, 5.65, 46.92], [-8.38, 8.61, 46.92], [-3.47, 15.92, 44.92], [-5.38, 6.9, 44.92], [-4.76, 5.65, 42.92], [-8.38, 8.61, 42.92], [-3.47, 15.92, 40.92], [-5.38, 6.9, 40.92], [-4.76, 5.65, 38.92], [-8.38, 8.61, 38.91], [-3.47, 15.92, 36.91], [-5.38, 6.9, 36.91], [-4.75, 5.62, 34.91], [-8.4, 8.71, 35.02], [-3.46, 15.98, 33.12], [-5.39, 6.98, 32.98], [-5.07, 5.82, 30.9], [-8.37, 8.49, 31.11], [-1.58, 3.58, 52.48], [0.68, 3.32, 53.17], [-7.33, 10.8, 51.02], [-2.39, 5.2, 50.9], [-1.76, 3.93, 48.9], [0.62, 3.46, 48.94], [-7.32, 10.78, 46.92], [-2.39, 5.19, 46.92], [-1.76, 3.94, 44.92], [0.61, 3.48, 44.92], [-7.32, 10.78, 42.92], [-2.39, 5.19, 42.92], [-1.76, 3.94, 40.92], [0.61, 3.48, 40.92], [-7.32, 10.78, 38.92], [-2.39, 5.19, 38.91], [-1.76, 3.94, 36.91], [0.61, 3.48, 36.91], [-7.34, 10.88, 34.81], [-2.37, 5.19, 34.93], [-1.84, 3.93, 32.92], [0.57, 3.49, 32.66], [-7.1, 10.53, 30.79], [-2.59, 4.96, 30.88], [-4.15, 8.71, 52.48], [-1.88, 8.46, 53.17], [-1.34, 7.38, 51.02], [-4.96, 10.34, 50.9], [-4.32, 9.06, 48.9], [-1.95, 8.59, 48.94], [-1.34, 7.36, 46.92], [-4.96, 10.33, 46.92], [-4.33, 9.07, 44.92], [-1.96, 8.61, 44.92], [-1.34, 7.36, 42.92], [-4.96, 10.33, 42.92], [-4.33, 9.07, 40.92], [-1.96, 8.61, 40.92], [-1.34, 7.36, 38.92], [-4.96, 10.33, 38.91], [-4.33, 9.07, 36.91], [-1.96, 8.61, 36.91], [-1.33, 7.37, 34.87], [-4.97, 10.33, 34.94], [-4.19, 9.07, 33.01], [-1.86, 8.5, 32.75], [-1.46, 7.01, 30.66], [-4.75, 10.21, 30.96]], "largest_force_eV_per_A": 0.013}, "notes_on_the_results": {"warnings": ["The slab of LaP carries a field, by which its levels are put 0.16 eV lower at the interface than in its middle. The values are less sure for that.", "r²SCAN all but closes LaP's gap, so its edges are less sure.", "The joined cell has next to no gap in r²SCAN, so the offsets depend on how the states there are filled."]}, "run_times": ["structure search with the learned potential PET-MAD and D3 (216 atoms): 322 s on 16 vCPUs (AMD EPYC).", "r²SCAN+rVV10 potentials and edges of a bulk crystal in our DFT code, 2 runs (2 atoms): 5 to 9 s each on 16 vCPUs (AMD EPYC, Intel Xeon).", "HSE06 band edges of a bulk crystal in our DFT code, 2 runs (2 atoms): 6 to 11 s each on 16 vCPUs (AMD EPYC, Intel Xeon).", "r²SCAN+rVV10 relaxation of a slab in our DFT code, 3 runs (96 to 216 atoms): 76 to 1,105 s each on 16 vCPUs (AMD EPYC).", "r²SCAN+rVV10 single point of a slab in our DFT code (216 atoms): 285 s on 60 vCPUs (Intel Xeon).", "r²SCAN+rVV10 single point of a slab in our DFT code, 2 runs (96 to 120 atoms): 52 to 180 s each on 16 vCPUs (AMD EPYC)."]}